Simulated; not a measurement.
{"reaction": "Si(CH3)3(OCH3) + Si(OH)(OSiH3)3 → Si(OH)(CH3)3 + Si(OCH3)(OSiH3)3", "site": "Si(OH)(OSiH3)3 stands for a lone silanol. The surface is silica.", "what": "Exchange. It breaks Si–O and Si–O, and makes Si–O and Si–O.", "about": "In area-selective deposition, unwanted growth often starts at a few sites or flaws of the surface that should stay bare. This is one first reaction at such a site, of a precursor, a fragment of one, an inhibitor, a co-reactant or a by-product. The second reactant is a small molecule that stands for one site of a surface, and its other groups only cap the bonds that would go on into the solid. It's free in the gas, so it lacks the solid's stiffness, crowding and neighbouring sites, and a cap that bends round and binds can set a value or a trend. Each molecule is taken as a monomer, though some dimerise, as many of Al's do. The entropies and rates are those of two free molecules, so they don't give a chance of sticking to a surface. The reaction was listed by rule, so the same pair may react faster in another way, and its molecules may never have been made. A complex may be held by a cap, and needn't be the lowest. Formulas show which atoms were joined at the start, and no multiple bonds.", "method": {"program": "PySCF 2.15.1, in Gaussian basis sets with density fitting. Elements beyond Kr have scalar-relativistic core potentials, and lighter ones no relativity.", "search": "The learned potential OrbMol-v2 searched each molecule's shapes, conformers and spins. It sought the path from random guesses with the bonds half made, and by drawing the free molecules together, and followed each saddle down on both sides. Isomers of one complex are taken to interconvert freely.", "structures": "The lowest few forms of each molecule and the lowest path's saddles were relaxed in ωB97X-D3(BJ), in def2-TZVP with def2-SVP on C and H. So were that path's intermediates, and the reactants' complex and the deepest one where the potential binds them by over 34 kJ/mol, in one whole spin. That functional also gave the harmonic vibrations (by finite differences), the dipoles, the Mayer bond orders and the Hirshfeld charges, whose free atoms are spherical, spin-restricted Hartree–Fock ones.", "energies": "Single points on those structures in def2-TZVPD, with no counterpoise correction. ωB97M-V is the main method, and each molecule has the spin that is lowest in it. Open shells are unrestricted, and so is a singlet saddle, pair's complex or molecule with a partly filled d shell, where ωB97X-D3(BJ) finds that lower. Those states were tested for stability only in that functional, from which the others start. The d⁰ molecules of Cr, Ru and Os were tested too, unless a doubt says otherwise, but are taken as open shells only where all four functionals prefer that by 8 kJ/mol or more, since exact exchange favours it. Other singlet molecules are restricted and untested. r²SCAN has no exact exchange, and usually puts barriers too low. Spin–orbit coupling is left out, but for the levels of free O, OH and halogen atoms, which are from separate first-order PBE0 runs in our DFT code.", "CCSD(T)": "On restricted Hartree–Fock orbitals with a frozen core, in def2-TZVPP, plus MP2's change on going to def2-QZVPP. It isn't extrapolated to a complete basis. Transition metals' outer s and p shells, and the d shells of Ga to Br and In to I, are correlated in these valence bases with no counterpoise correction, which overbinds their saddles and complexes (by up to 26 kJ/mol, or 39%, in a few tests in MP2).", "thermal_terms": "Ideal gases at 1 bar, of rigid rotors with unscaled harmonic vibrations, each in one conformer. The entropy of modes under about 100 cm⁻¹ is damped by Grimme's formula. All the methods share these terms.", "rates": "Transition-state theory from the free reactants over each saddle, with Eckart's tunnelling. That is in series with their meeting, as hard spheres 5 Å across, and with the products' parting, by detailed balance with such a meeting (or for a single product, with its falling apart at kT/h). They're forward rates, in the limit of high pressure, with any complex in a steady state. An error of 10 kJ/mol changes one eightfold at 300 °C. The shared entropies' error can be tenfold too, and isn't in the spread."}, "known_errors": ["Against measurements on small molecules, ωB97M-V missed three of our five marks. Its reaction enthalpies are off by 7 kJ/mol on average (8%) in 27 cases with no transition metal, which passed, and by 20 (24%) in 14 with one, which missed. Its 16 rates of abstraction are off threefold on average, which passed. Its 12 other rates are off twentyfold, and their changes between like cases by 106%, which missed. The worst are its only two of transition metals: Ti(NMe2)4 with NH3 is ten million times too slow, for no known reason, and Fe(CO)4 with H2, which changes spin, 20,000 times too fast. Its 20 activation energies are off by 7 kJ/mol (42%), which missed. In that order CCSD(T), which lacks that Ti case, is off by 6%, 16%, elevenfold, eightfold and 21%. Four more cases have no calculated rate. Nearly all the rates are of silanes and germanes, and none is of Mo, W, Ru, Rh or Ir, nor of an exchange between centres, a silylation, an addition to an oxo or a transfer of O.", "In 47 random cases with a rate, most of them small, a separate search from other random starts gave one over ten times higher in 1 (2%), by 300,000 times, and over ten times lower in 2.", "DFT refines only the potential's lowest saddle for a stage, unless that fails. ", "No site's model was checked against a measurement on a surface. So a small difference between two sites may be chance."], "molecules": {"Si(CH3)3(OCH3)": {"spin": "singlet", "reacting_bonds": ["Si–O 1.66 Å, order 1.12"], "charges_e": ["Si +0.43"], "dipole_D": 1.14, "symmetry_number": 1}, "Si(OH)(OSiH3)3": {"spin": "singlet", "reacting_bonds": ["Si–O 1.63 Å, order 1.34"], "charges_e": ["Si +0.61"], "dipole_D": 0.85, "symmetry_number": 1}, "Si(OH)(CH3)3": {"spin": "singlet", "reacting_bonds": ["Si–O 1.66 Å, order 1.19"], "charges_e": ["Si +0.44"], "dipole_D": 1.38, "symmetry_number": 1}, "Si(OCH3)(OSiH3)3": {"spin": "singlet", "reacting_bonds": ["Si–O 1.62 Å, order 1.24"], "charges_e": ["Si +0.60"], "dipole_D": 1.13, "symmetry_number": 1}}, "reaction_enthalpy_at_298_K_kJ_mol": {"ωB97M-V": -1.1, "PW6B95-D3(BJ)": -1.2, "PBE0-D3(BJ)": -1.1, "r²SCAN-D4": -1.2, "CCSD(T)": -0.8, "range": "0.4 kJ/mol, of values near zero", "signs": "too near zero to tell"}, "of_which_zero_point_kJ_mol": -0.2, "reaction_entropy_at_298_K_J_mol_K": -0.6, "ωB97M-V_reaction_free_energy_at_1_bar_kJ_mol": {"100 °C": -0.9, "200 °C": -0.7, "300 °C": -0.6, "400 °C": -0.4}, "paths": [{"whole_spin": "singlet", "tries": 224, "path": "The lowest found. A lower one may exist.", "stages": [{"saddle_between": "the reactants' complex and the products' complex, by descents in DFT", "imaginary_mode_cm-1": "89i", "enthalpy_over_the_free_reactants_at_298_K_kJ_mol": {"ωB97M-V": 62.6, "PW6B95-D3(BJ)": 60.9, "PBE0-D3(BJ)": 67.0, "r²SCAN-D4": 67.9, "range": "7.0 kJ/mol, 11% of their mean size", "signs": "agree"}, "of_which_zero_point_kJ_mol": 13.0, "entropy_at_298_K_J_mol_K": -257.7, "parting": ["Si–O 1.91 Å, order 0.57", "Si–O 1.73 Å, order 0.85"], "forming": ["Si–O 1.91 Å, order 0.57", "Si–O 1.85 Å, order 0.66"], "charge_on_the_first_reactants_atoms_e": 0.09, "structure_Å": "C 0.00 0.00 0.00; H -1.09 -0.12 -0.03; H 0.25 0.69 0.82; H 0.48 -0.97 0.19; O 0.48 0.54 -1.22; Si 0.02 -0.08 -2.97; C 0.50 -1.83 -2.47; H 1.59 -1.88 -2.26; H 0.30 -2.53 -3.29; H -0.03 -2.20 -1.58; C -1.82 0.23 -2.90; H -2.06 1.23 -3.30; H -2.34 -0.50 -3.53; H -2.24 0.17 -1.88; C 0.45 -0.18 -4.82; H 0.13 0.70 -5.40; H 1.53 -0.31 -4.97; H -0.05 -1.06 -5.26; O 0.78 1.67 -3.01; H 0.87 2.24 -3.79; Si 0.82 2.35 -1.42; O 1.11 3.89 -2.07; Si 2.30 4.95 -1.70; H 2.33 5.27 -0.25; H 3.63 4.43 -2.10; H 2.04 6.20 -2.46; O 2.19 2.25 -0.52; Si 3.33 1.07 -0.40; H 4.59 1.70 0.05; H 3.55 0.42 -1.72; H 2.93 0.03 0.58; O -0.58 2.72 -0.64; Si -1.39 4.15 -0.63; H -2.57 3.96 0.26; H -1.87 4.50 -1.99; H -0.56 5.26 -0.09"}], "lowest_complexes_found": [{"what": "the reactants' complex", "enthalpy_over_the_free_reactants_at_298_K_kJ_mol": {"ωB97M-V": -41.8, "PW6B95-D3(BJ)": -42.5, "PBE0-D3(BJ)": -44.5, "r²SCAN-D4": -42.5, "range": "2.7 kJ/mol, 6% of their mean size", "signs": "agree"}, "entropy_at_298_K_J_mol_K": -195.1, "parting": ["Si–O 1.68 Å, order 0.98", "Si–O 1.62 Å, order 1.37"], "forming": ["Si–O 3.81 Å, order 0.00", "Si–O 3.52 Å, order 0.00"], "charge_on_the_first_reactants_atoms_e": 0.12}]}], "rates": {"°C": [100, 200, 300, 400], "log10_rate_constant_cm3_per_molecule_and_s": {"ωB97M-V": [-28.5, -26.4, -24.9, -23.9], "PW6B95-D3(BJ)": [-28.3, -26.2, -24.8, -23.7], "PBE0-D3(BJ)": [-29.1, -26.9, -25.3, -24.2], "r²SCAN-D4": [-29.3, -27.0, -25.4, -24.3], "range": [1.0, 0.8, 0.6, 0.6]}, "ωB97M-V_log10_chance_per_collision": [-19.0, -16.9, -15.5, -14.4], "ωB97M-V_limited_at_300_°C_by": "a saddle", "ωB97M-V_tunnelling_factor_at_the_highest_saddle": [1.0, 1.0, 1.0, 1.0]}, "doubts": ["Some of these results are doubtful; see the notes after them."], "notes_on_the_results": {"doubts": ["On the potential the singlet saddle's descent towards the products stops in a strained form, about 49 kJ/mol over them. The way between the two wasn't sought, so the barrier may be higher."]}, "run_times": ["search over shapes, conformers and spins, with the learned potential OrbMol-v2, 4 runs (15 to 21 atoms): 31 to 102 s each on 4 vCPUs (AMD EPYC).", "ωB97X-D3(BJ) relaxations and vibrations, and single points in four functionals, in PySCF, 2 runs (15 to 18 atoms): 237 to 464 s each on 8 vCPUs (AMD EPYC, Intel Xeon).", "ωB97X-D3(BJ) relaxations and vibrations, and single points in four functionals, in PySCF, 2 runs (18 to 21 atoms): 841 to 1,387 s each on 16 vCPUs (AMD EPYC).", "search for a reaction's path, with the learned potential OrbMol-v2, 2 runs (36 atoms): 1,228 to 2,651 s each on 16 vCPUs (AMD EPYC, Intel Xeon).", "ωB97X-D3(BJ) saddle search and vibrations, and single points in four functionals, in PySCF (36 atoms): 13,025 s on 32 vCPUs (AMD EPYC).", "ωB97X-D3(BJ) relaxation of a complex, its vibrations, and single points in four functionals, in PySCF (36 atoms): 4,833 s on 32 vCPUs (AMD EPYC).", "CCSD(T) in a triple-zeta basis, and MP2 in that and a quadruple-zeta one, in PySCF, 2 runs (15 to 18 atoms): 556 to 2,697 s each on 16 vCPUs (AMD EPYC, Intel Xeon).", "CCSD(T) in a triple-zeta basis, and MP2 in that and a quadruple-zeta one, in PySCF, 2 runs (18 to 21 atoms): 2,773 to 4,379 s each on 32 vCPUs (AMD EPYC, Intel Xeon)."]}